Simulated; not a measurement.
{"series": "Thermal ALD from Ru(acac)3 and Al(CH3)3 and then H2", "what_changes": "the film or its face", "about": "These values are gathered from the members' own records, and the series may have further members that aren't given here. A pair of members is compared in the methods that have both. The methods disagree on it if two put it in opposite orders, each by more than any stated margin, and it's otherwise too close to tell if one is within that margin. Signs are counted likewise. A percentage is null where the mean size is within the margin. Agreement between methods doesn't show that they're right.", "quantities": [{"quantity": "the lowest temperature at which one dose of the precursor by itself leaves a C atom a nm² in broken ligands, in K", "methods_and_checks": ["Our own mean-field simulations of thermal ALD on one face of the film, every 25 °C from 50 to 650 °C, with rate constants from plane-wave DFT: rev-vdW-DF2's structures and vibrations, and each functional's single points. Doses are 10 Pa of the precursor for 2 s and 100 Pa of each co-reactant for 10 s. optB88-vdW is close kin to rev-vdW-DF2, and RPBE has no dispersion, which can give a molecule a false barrier to landing. The model has only the film's own surface and buries free carbon only where a quantity says so, so it can miss the decomposition that ends a real window. It assumes that by-products never return, so that an uphill cycle can run, that a dose of Si or B limits itself, and that just one layer of a compound film can react in a cycle, and mixes freely. It also assumes that H and a co-reactant's own species don't crowd the precursor's, though in DFT's layers they do. Many windows rest on that, so a note gives rev-vdW-DF2's value with shared crowding where it differs. Each cycle has its own list of steps, whose choice can change a carbon-bearing precursor's growth hundreds of times, and decide whether there is any. A full layer can jam, since a step's products need their whole size in it, which can give a false lack of growth. Growth can be very sensitive to those sizes: making one residue 7% smaller cut one cycle's a hundredfold, and giving fragments that differ only in H their own sizes, in place of one, moved some onsets by over 200 K, in several functionals alike. Growth counts as the film's where it's near its composition, the precursor doesn't go on depositing with its residues, and no one foreign solid stays favoured, with over one atom a nm² of its foreign elements on the face, through all the doses (in unlimited growth, the precursor's) of the last cycle, or of most of the last ones where they swing. One usually is after some dose, so a real film may be impure. Growth doesn't count as self-limited where a longer dose of the precursor, or of a co-reactant with Al or Zn, was found to raise the deposit steeply, to several layers. All four functionals put every checked deposition from a halide, a carbonyl or RuO4 too far uphill, by about half of its enthalpy's mean size, so a lack of growth, or etching, may be false even where they agree. This model missed our pass mark against published processes (70% of each outcome right, and temperatures within 50 K, better than guessing their median and 75% in order). So did an earlier version, whose cases guided its changes. It ran at its own doses, on flat faces, and is fitted to no case, but wasn't built blind to any. Growth counted, self-limited or not, at any temperature that the paper tried, unless one foreign solid stayed favoured. The figures are rev-vdW-DF2's. Its new cases are too few for a pass. Of 6 processes that grew the metal, it grew it in 3, but all of those are just old cases with one more dose. In 6 that grew an oxide or a nitride, it grew no metal, but nothing else either. For 7 precursors, its temperatures of decomposition were a mean 219 K from the published ones (42% of the absolute temperature; +162 K with its sign), or 120 K (23%; +40 K) if their carbon can become graphite, against 85 K for guessing their median. Many of the published ones are only upper bounds, and one is disputed. On the old cases, which are no test of the changes, it grew the metal in 19 of the 24 that did (RPBE in 4, and rev-vdW-DF2 in 2 if every adsorbate crowds every other), and wrongly in 3 of the 11 that didn't. It was off by 78 K (16%; +58 K) in 18 lowest reported temperatures of growth, against 47 K for guessing, and by 267 K (50%; +255 K) in 8 of decomposition, or 126 K (24%; +37 K) with graphite, against 86 K. Temperatures outside 50 to 650 °C count as those ends, and without graphite 9 of the 15 precursors didn't decompose below 650 °C. Most of the processes that grew the metal burn the ligands of Ru, Rh or Ir, and none confirms the model's growth from a chloride, or of a silicide or an aluminide. The model also missed our pass mark on published processes for Co, Cu, Ni, Pt, W and four nitrides, with no silicide or aluminide among them. They were listed beforehand, but the model was then changed after runs on closely related cycles, and a few weren't calculated. In rev-vdW-DF2 it grew the metal in 13 of 15 that did (7 if every adsorbate crowds every other, and 4 in RPBE), though two of those were only a Cu precursor's own decomposition. The count stayed at 13 until more of nitrogen's steps were added, which made it 14, but that came after these results had been seen, so the gain is no test. It grew the metal in just 2 of 12 more that had been set aside as poorer tests. It grew a conducting nitride in 2 of 10 that did, and only from 450 °C. Of 28 that gave an oxide, another nitride or nothing, it wrongly grew the conductor in 11 (4 with that crowding), and nothing in 14. With O₂ or O₃ as the only co-reactant, all 12 processes of Co, Cu, Ni and W really gave oxides, but it gave the metal in 7. It was off by a mean 122 K (23% of the absolute temperature; +89 K with its sign) in 11 lowest reported temperatures of growth, most of all on the nitrides, against 79 K for guessing their median. In 11 temperatures of decomposition, many only bounds and none on Cu or Ni, it was off by 264 K (51%; +264 K), or 135 K (26%; +84 K) with graphite, against 66 K. Those figures count as 650 °C the 2 that didn't grow below that, and the 7 that didn't decompose (1 with graphite)."], "members": [{"member": "RuAl(100)", "note": "Perhaps lower in rev-vdW-DF2, r²SCAN+rVV10 and optB88-vdW. The precursor's carbon has no sink in the model's main runs, so any that stays shuts the face, and limits the growth by assumption. A lack of deposition by the precursor alone, or a window's upper end, is therefore no sign that it's stable. In the other limit, if its carbon can also become graphite with no barrier, which may be too easy, the precursor alone still stops up to 650 °C in rev-vdW-DF2. Other residues, or fragments that don't reach bare C, can still shut the face, so that is no sign of stability either. Near or below the simulated amounts of O*, DFT's layers rebuild the face or react, so their saturation is unsure, and a real face may go on reacting.", "rev-vdW-DF2": 323.0, "r²SCAN+rVV10": 323.0, "optB88-vdW": 323.0, "RPBE": 348.0}, {"member": "RuAl(110)", "note": "None up to 923 K in RPBE. Perhaps lower in rev-vdW-DF2, r²SCAN+rVV10 and optB88-vdW. As the precursor lands, a ligand already lets go of much of its hold on the metal, so its binding includes that, and its first barriers aren't those of the whole molecule. Whether a search finds such a form is partly chance, and can make similar precursors' binding differ by over 2 eV. The precursor's carbon has no sink in the model's main runs, so any that stays shuts the face, and limits the growth by assumption. A lack of deposition by the precursor alone, or a window's upper end, is therefore no sign that it's stable. In the other limit, if its carbon can also become graphite with no barrier, which may be too easy, the precursor alone first goes on depositing at 500 °C in rev-vdW-DF2. Only bare C atoms and chains become graphite, so any other fragments can jam the face, and delay that by over 100 K.", "rev-vdW-DF2": 323.0, "r²SCAN+rVV10": 323.0, "optB88-vdW": 323.0}], "agreement": {"margin": 25.0, "all methods but RPBE": {"on_each_member's_sign": {"agree": 2, "disagree": 0}, "on_each_pair's_order": {"agree": 0, "disagree": 0, "too_close_to_tell": 1}}, "all methods": {"on_each_member's_sign": {"agree": 2, "disagree": 0}, "on_each_pair's_order": {"agree": 0, "disagree": 0, "too_close_to_tell": 1}}, "r²SCAN+rVV10 against rev-vdW-DF2": {"on_each_member's_sign": {"agree": 2, "disagree": 0}, "on_each_pair's_order": {"agree": 0, "disagree": 0, "too_close_to_tell": 1}, "mean_difference": 0.0, "mean_absolute_difference_as_percent_of_the_mean_size": 0.0, "mean_absolute_difference_in_changes_between_members_as_percent_of_their_mean_size": null}, "optB88-vdW against rev-vdW-DF2": {"on_each_member's_sign": {"agree": 2, "disagree": 0}, "on_each_pair's_order": {"agree": 0, "disagree": 0, "too_close_to_tell": 1}, "mean_difference": 0.0, "mean_absolute_difference_as_percent_of_the_mean_size": 0.0, "mean_absolute_difference_in_changes_between_members_as_percent_of_their_mean_size": null}}}, {"quantity": "the width of the film's window of self-limited growth up to 400 °C, in K (25 for each temperature in it)", "methods_and_checks": ["Our own mean-field simulations of thermal ALD on one face of the film, every 25 °C from 50 to 650 °C, with rate constants from plane-wave DFT: rev-vdW-DF2's structures and vibrations, and each functional's single points. Doses are 10 Pa of the precursor for 2 s and 100 Pa of each co-reactant for 10 s. optB88-vdW is close kin to rev-vdW-DF2, and RPBE has no dispersion, which can give a molecule a false barrier to landing. The model has only the film's own surface and buries free carbon only where a quantity says so, so it can miss the decomposition that ends a real window. It assumes that by-products never return, so that an uphill cycle can run, that a dose of Si or B limits itself, and that just one layer of a compound film can react in a cycle, and mixes freely. It also assumes that H and a co-reactant's own species don't crowd the precursor's, though in DFT's layers they do. Many windows rest on that, so a note gives rev-vdW-DF2's value with shared crowding where it differs. Each cycle has its own list of steps, whose choice can change a carbon-bearing precursor's growth hundreds of times, and decide whether there is any. A full layer can jam, since a step's products need their whole size in it, which can give a false lack of growth. Growth can be very sensitive to those sizes: making one residue 7% smaller cut one cycle's a hundredfold, and giving fragments that differ only in H their own sizes, in place of one, moved some onsets by over 200 K, in several functionals alike. Growth counts as the film's where it's near its composition, the precursor doesn't go on depositing with its residues, and no one foreign solid stays favoured, with over one atom a nm² of its foreign elements on the face, through all the doses (in unlimited growth, the precursor's) of the last cycle, or of most of the last ones where they swing. One usually is after some dose, so a real film may be impure. Growth doesn't count as self-limited where a longer dose of the precursor, or of a co-reactant with Al or Zn, was found to raise the deposit steeply, to several layers. All four functionals put every checked deposition from a halide, a carbonyl or RuO4 too far uphill, by about half of its enthalpy's mean size, so a lack of growth, or etching, may be false even where they agree. This model missed our pass mark against published processes (70% of each outcome right, and temperatures within 50 K, better than guessing their median and 75% in order). So did an earlier version, whose cases guided its changes. It ran at its own doses, on flat faces, and is fitted to no case, but wasn't built blind to any. Growth counted, self-limited or not, at any temperature that the paper tried, unless one foreign solid stayed favoured. The figures are rev-vdW-DF2's. Its new cases are too few for a pass. Of 6 processes that grew the metal, it grew it in 3, but all of those are just old cases with one more dose. In 6 that grew an oxide or a nitride, it grew no metal, but nothing else either. For 7 precursors, its temperatures of decomposition were a mean 219 K from the published ones (42% of the absolute temperature; +162 K with its sign), or 120 K (23%; +40 K) if their carbon can become graphite, against 85 K for guessing their median. Many of the published ones are only upper bounds, and one is disputed. On the old cases, which are no test of the changes, it grew the metal in 19 of the 24 that did (RPBE in 4, and rev-vdW-DF2 in 2 if every adsorbate crowds every other), and wrongly in 3 of the 11 that didn't. It was off by 78 K (16%; +58 K) in 18 lowest reported temperatures of growth, against 47 K for guessing, and by 267 K (50%; +255 K) in 8 of decomposition, or 126 K (24%; +37 K) with graphite, against 86 K. Temperatures outside 50 to 650 °C count as those ends, and without graphite 9 of the 15 precursors didn't decompose below 650 °C. Most of the processes that grew the metal burn the ligands of Ru, Rh or Ir, and none confirms the model's growth from a chloride, or of a silicide or an aluminide. The model also missed our pass mark on published processes for Co, Cu, Ni, Pt, W and four nitrides, with no silicide or aluminide among them. They were listed beforehand, but the model was then changed after runs on closely related cycles, and a few weren't calculated. In rev-vdW-DF2 it grew the metal in 13 of 15 that did (7 if every adsorbate crowds every other, and 4 in RPBE), though two of those were only a Cu precursor's own decomposition. The count stayed at 13 until more of nitrogen's steps were added, which made it 14, but that came after these results had been seen, so the gain is no test. It grew the metal in just 2 of 12 more that had been set aside as poorer tests. It grew a conducting nitride in 2 of 10 that did, and only from 450 °C. Of 28 that gave an oxide, another nitride or nothing, it wrongly grew the conductor in 11 (4 with that crowding), and nothing in 14. With O₂ or O₃ as the only co-reactant, all 12 processes of Co, Cu, Ni and W really gave oxides, but it gave the metal in 7. It was off by a mean 122 K (23% of the absolute temperature; +89 K with its sign) in 11 lowest reported temperatures of growth, most of all on the nitrides, against 79 K for guessing their median. In 11 temperatures of decomposition, many only bounds and none on Cu or Ni, it was off by 264 K (51%; +264 K), or 135 K (26%; +84 K) with graphite, against 66 K. Those figures count as 650 °C the 2 that didn't grow below that, and the 7 that didn't decompose (1 with graphite)."], "members": [{"member": "RuAl(100)", "note": "The precursor's carbon has no sink in the model's main runs, so any that stays shuts the face, and limits the growth by assumption. A lack of deposition by the precursor alone, or a window's upper end, is therefore no sign that it's stable. In the other limit, if its carbon can also become graphite with no barrier, which may be too easy, the precursor alone still stops up to 650 °C in rev-vdW-DF2. Other residues, or fragments that don't reach bare C, can still shut the face, so that is no sign of stability either. Near or below the simulated amounts of O*, DFT's layers rebuild the face or react, so their saturation is unsure, and a real face may go on reacting.", "rev-vdW-DF2": 0.0, "r²SCAN+rVV10": 0.0, "optB88-vdW": 0.0, "RPBE": 0.0}, {"member": "RuAl(110)", "note": "With shared crowding, 25 K. As the precursor lands, a ligand already lets go of much of its hold on the metal, so its binding includes that, and its first barriers aren't those of the whole molecule. Whether a search finds such a form is partly chance, and can make similar precursors' binding differ by over 2 eV. The precursor's carbon has no sink in the model's main runs, so any that stays shuts the face, and limits the growth by assumption. A lack of deposition by the precursor alone, or a window's upper end, is therefore no sign that it's stable. In the other limit, if its carbon can also become graphite with no barrier, which may be too easy, the precursor alone first goes on depositing at 500 °C in rev-vdW-DF2. Only bare C atoms and chains become graphite, so any other fragments can jam the face, and delay that by over 100 K. In rev-vdW-DF2 at 350 to 400 °C a dose converts or removes nearly all of the main solid in the one layer within reach, so with a deeper reach it might go on.", "rev-vdW-DF2": 0.0, "r²SCAN+rVV10": 0.0, "optB88-vdW": 0.0, "RPBE": 0.0}], "agreement": {"margin": 25.0, "all methods but RPBE": {"on_each_member's_sign": {"agree": 0, "disagree": 0, "too_close_to_tell": 2}, "on_each_pair's_order": {"agree": 0, "disagree": 0, "too_close_to_tell": 1}}, "all methods": {"on_each_member's_sign": {"agree": 0, "disagree": 0, "too_close_to_tell": 2}, "on_each_pair's_order": {"agree": 0, "disagree": 0, "too_close_to_tell": 1}}, "r²SCAN+rVV10 against rev-vdW-DF2": {"on_each_member's_sign": {"agree": 0, "disagree": 0, "too_close_to_tell": 2}, "on_each_pair's_order": {"agree": 0, "disagree": 0, "too_close_to_tell": 1}, "mean_difference": 0.0, "mean_absolute_difference_as_percent_of_the_mean_size": null, "mean_absolute_difference_in_changes_between_members_as_percent_of_their_mean_size": null}, "optB88-vdW against rev-vdW-DF2": {"on_each_member's_sign": {"agree": 0, "disagree": 0, "too_close_to_tell": 2}, "on_each_pair's_order": {"agree": 0, "disagree": 0, "too_close_to_tell": 1}, "mean_difference": 0.0, "mean_absolute_difference_as_percent_of_the_mean_size": null, "mean_absolute_difference_in_changes_between_members_as_percent_of_their_mean_size": null}, "RPBE against rev-vdW-DF2": {"on_each_member's_sign": {"agree": 0, "disagree": 0, "too_close_to_tell": 2}, "on_each_pair's_order": {"agree": 0, "disagree": 0, "too_close_to_tell": 1}, "mean_difference": 0.0, "mean_absolute_difference_as_percent_of_the_mean_size": null, "mean_absolute_difference_in_changes_between_members_as_percent_of_their_mean_size": null}}}]}